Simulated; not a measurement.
{"material": "P6/mmm BaAg₅(11-21) on P-1 HfZrO₄(001) [baddeleyite (001)]", "family": "metals on semiconductors and insulators", "design": {"substrate": "HfZrO4", "film": "BaAg5", "fit": 1}, "method": "One abrupt interface between two stoichiometric slabs in vacuum, at 0 K, with the film strained to the substrate. Indices are on the axes of each space group's standard setting. Each crystal was relaxed beforehand in r²SCAN+rVV10 in VASP. The learned potential PET-MAD ranked its faces and endings, and with D3 chose the arrangement, and but for magnetic metals and some other magnets set the film's thinning and inner displacements and each slab's far face, which DFT holds as they are. r²SCAN+rVV10 in our DFT code (PAW, 480 eV, dipole correction) relaxed up to 6 Å on each side of the interface, and the same atoms of each slab alone, for up to three pairs of endings. The values are those of the pair with the highest work of separation less the cost of its two cuts, which is the potential's less what the bare slabs gain in DFT. Band edges are those of the unstrained bulk crystals in HSE06, plus any spin–orbit shift from r²SCAN in VASP, lined up by the atoms' potentials in each slab's middle, and followed to the interface along any field there.", "check_against_measurements": {"summary": "The barriers were compared with published measurements on 249 pairs, whatever face was measured and with a pair's two barriers related by its measured gap, and were 0.45 eV off for electrons and 0.53 for holes (root mean square), with the largest misses on wide gaps. Their differences between two substrates under one metal beat predicting none, though for electrons only narrowly without the gaps of over 5 eV, but those between two metals on one substrate didn't: they were 0.44 eV off against 0.38, though 70% of those measured at 0.2 eV or more had the right sign. The works were compared with those of 62 pairs, mostly from liquid drops on ceramics or glass and then raised by 28% (the median by which the solid metals' calculated surface energies exceed their liquids' measured surface tensions), and were 0.76 J/m² too high on average, most of all on nitrides, SiC and diamond, and their differences were worse than predicting none (1.04 against 0.54 J/m²). The dipole is unchecked. Where two metals' barriers were calculated to differ by 0.65 eV or more, the measured difference was typically a third of that, so a ranking of metals is the calculation's, and may not hold in real contacts. The 25 electron barriers that were calculated at 0.6 eV or less, with 1.5 eV or more for holes, were 0.5 eV too low on average. About a fifth of the library was added after this comparison: most of its magnets, ordered alloys and semimetals, every crystal of over 24 atoms, and those with Pr, Nd or a noble gas. Eleven electron barriers with those metals, seven of them Cr's, were then 0.77 eV off, or 0.43 without Cr on BN, which was 2.2 eV too low. Three more were stopped unfinished.", "properties": {"electron barrier": {"bar": "missed, with an error in a change of substrate of 0.63 eV, against a bar of 0.40 and 1.31 for predicting no change", "least_change_taken_as_resolved": "0.65 eV"}, "hole barrier": {"bar": "missed, with an error in a change of substrate of 0.80 eV, against a bar of 0.40 and 1.71 for predicting no change", "least_change_taken_as_resolved": "0.8 eV"}}, "failed": {"a barrier's change between two metals on one substrate": "an error of 0.44 eV, against a bar of 0.40 and 0.38 for predicting no change", "work of separation": "an error in a change of 1.04 J/m², against a bar of 0.45 and 0.54 for predicting no change"}}, "known_limit": "Against measurements of liquid metals on crystals with a gap, this method's works of separation did worse than predicting no change. They are those of ideal, clean faces, and can be many times the measured ones, above all on diamond, SiC and nitrides.", "warnings": ["HfZrO₄ is a small ordered cell, which stands for a crystal whose mixed atoms are usually disordered. Its gap and band edges may differ from a random one's by a few tenths of an eV.", "Nothing tests how far the two crystals would react in time, or whether this interface could be grown. Other faces, endings or oxygen contents can give very different values."], "caution": "Some of these results are doubtful; see the notes after them.", "substrate": {"formula": "HfZrO4", "space_group": "P-1", "lattice_lengths_A": [5.118, 5.194, 5.295], "face": "(001)", "cells_in_the_ending": 1, "outer_planes_before_relaxing": "O, ZrO at 0.8 Å, HfO at 1.6 Å, O₂ at 2.5 Å (the cut goes through a plane of O₂, and leaves it partly filled, with O)", "on_the_relaxed_bare_face": "each element's outermost atom lies at a depth of 0.0 Å for O, 0.9 Å for Zr and 1.2 Å for Hf", "hse06_gap_eV": 5.37, "r2scan_rvv10_gap_without_spin_orbit_coupling_eV": 4.29, "spin_orbit_coupling_included": true, "bare_ionisation_energy_eV": 8.3, "bare_electron_affinity_eV": 2.93}, "film": {"formula": "BaAg5", "space_group": "P6/mmm", "lattice_lengths_A": [5.825, 5.825, 4.541], "face": "(11-21)", "cells_in_the_ending": 1, "outer_planes_before_relaxing": "BaAg₄, Ag at 1.2 Å, BaAg₄ at 2.5 Å", "on_the_relaxed_bare_face": "each element's outermost atom lies at a depth of 0.0 Å for Ba and 0.1 Å for Ag", "note": "The lattice lengths are the unstrained crystal's, and the bare levels the strained film's.", "bare_work_function_eV": 3.34}, "fit": "1 cell of BaAg₅(11-21) on 2 of HfZrO₄(001), with [2-1-1-3] along [1-10], in 53.2 Å² and 126 atoms; the film is strained by +1.5% and −3.7% in the plane and +1.4% along its normal", "values": {"electron_barrier_eV": 1.11, "hole_barrier_eV": 4.26, "work_of_separation_J_per_m2": 0.98, "shortest_distance_across_A": 2.42, "interface_dipole_eV": -0.7}, "standard_errors": {}, "definitions": {"electron_barrier_eV": "The substrate's conduction edge less the Fermi level.", "hole_barrier_eV": "The Fermi level less the substrate's valence edge.", "work_of_separation_J_per_m2": "The energy to part the interface into two relaxed slabs, with the film still strained.", "shortest_distance_across_A": "The shortest distance between an atom of the substrate and one of the film.", "interface_dipole_eV": "How far joining raises the film's levels against the substrate's, from where a common vacuum level puts them."}, "search": ["the learned potential PET-MAD, with D3's dispersion, relaxed 64 placings of 4 pairs of endings, and has a work of separation of 1.08 J/m² for this one", "HfZrO₄ ends, before relaxing and in one cell of its face, in O, ZrO at 0.8 Å, HfO at 1.6 Å, O₂ at 2.5 Å (the cut goes through a plane of O₂, and leaves it partly filled, with O)", "BaAg₅ ends, before relaxing and in one cell of its face, in BaAg₄, Ag at 1.2 Å, BaAg₄ at 2.5 Å", "HfZrO₄'s indices are on its ordered cell's axes, and its (001) is the (001) face of its parent baddeleyite"], "other_endings": ["in the same DFT with BaAg₅ ending in Ag, BaAg₄ at 1.2 Å, Ag at 2.5 Å, which ranks 0.04 J/m² behind: electron barrier 1.05 eV, hole barrier 4.32 eV, dipole −0.67 eV and work of separation 0.94 J/m², with a bare work function of 3.31 eV for BaAg₅ and Ag–O nearest across (its joined cell's furthest atom, of O, moved 0.59 Å)", "in the same DFT with HfZrO₄ ending in O, HfO at 0.8 Å, ZrO at 1.5 Å, O₂ at 2.5 Å (the cut goes through a plane of O₂, and leaves it partly filled, with O), which ranks 0.05 J/m² behind: electron barrier 1.12 eV, hole barrier 4.25 eV, dipole −0.78 eV and work of separation 0.98 J/m², with a bare ionisation energy of 8.36 eV for HfZrO₄ and Ag–O nearest across (its joined cell's furthest atom, of O, moved 0.62 Å)"], "bonding": "shortest distance across 2.42 Å (Ag–O, the film's atom first); contacts within 1.17 times their covalent radii and 0.7 Å of both atoms' shortest: Ag–O 1.9 per nm² at 2.42 Å, Ba–O 3.8 per nm² at 2.56–2.67 Å, Ag–Zr 3.8 per nm² at 2.93–3.08 Å", "structure": {"cell_A": [[-5.106, 5.194, 0.0], [-5.131, -5.194, 0.0], [0.0, 0.0, 48.0]], "symbols": "O O Zr Hf O O O O Hf Zr O O O O Zr Hf O O O O Hf Zr O O O O Zr Hf O O O O Hf Zr O O O O Zr Hf O O O O Hf Zr O O O O Zr Hf O O O O Hf Zr O O O O Zr Hf O O O O Hf Zr O O O O Zr Hf O O O O Hf Zr O O O O Zr Hf O O O O Hf Zr O O Ag Ba Ag Ag Ag Ag Ag Ba Ag Ag Ag Ag Ag Ba Ag Ag Ag Ag Ag Ba Ag Ag Ag Ag Ag Ba Ag Ag Ag Ag", "substrate_atoms": 96, "positions_from_the_learned_potential_A": [[-7.44, -1.47, 7.43], [-5.14, -4.12, 7.78], [-8.68, -0.18, 8.33], [-6.31, -2.71, 8.61], [-4.76, 3.68, 9.09], [-2.76, 1.36, 9.5], [-7.5, -1.19, 10.0], [-5.56, -3.47, 10.54], [-3.85, 2.86, 10.92], [-1.61, 0.26, 11.3], [-5.05, 4.31, 11.66], [-3.2, 1.36, 12.26], [-7.86, -1.33, 12.57], [-0.9, 0.89, 13.25], [-9.41, -0.19, 13.53], [-7.2, -2.78, 13.96], [-5.47, -1.71, 14.23], [-3.63, 1.3, 14.94], [-8.27, -1.25, 15.15], [-6.44, -3.44, 15.86], [-4.7, 2.83, 16.13], [-2.49, 0.24, 16.56], [-5.88, -0.85, 16.84], [-4.07, 1.37, 17.55], [-8.69, -1.33, 17.76], [-1.76, 0.88, 18.48], [-5.15, -0.21, 18.75], [-2.93, 2.4, 19.18], [-6.34, -1.72, 19.46], [-4.5, 1.28, 20.16], [-4.0, 3.93, 20.38], [-2.18, 1.75, 21.08], [-5.58, -2.38, 21.36], [-3.36, 0.23, 21.78], [-6.75, -0.86, 22.06], [-4.92, 1.35, 22.77], [-4.43, 3.85, 23.05], [-2.6, 0.89, 23.7], [-6.02, -0.21, 23.99], [-3.79, 2.37, 24.38], [-7.2, -1.7, 24.76], [-5.34, -3.96, 25.35], [-4.85, 3.88, 25.76], [-2.95, 1.65, 26.3], [-6.51, -2.35, 26.65], [-4.03, 0.18, 27.03], [-7.58, -0.89, 27.55], [-5.41, -3.55, 27.87], [-2.32, -1.47, 7.43], [-5.13, 1.07, 7.78], [-3.56, -0.18, 8.33], [-6.3, 2.48, 8.61], [-4.77, -1.52, 9.09], [-7.87, 1.36, 9.5], [-2.38, -1.19, 10.0], [-5.55, 1.72, 10.54], [-3.86, -2.34, 10.92], [-6.73, 0.26, 11.3], [-5.06, -0.89, 11.66], [-8.32, 1.36, 12.26], [-2.74, -1.33, 12.57], [-6.02, 0.89, 13.25], [-4.29, -0.19, 13.53], [-7.19, 2.41, 13.96], [-5.46, 3.48, 14.23], [-8.75, 1.3, 14.94], [-3.15, -1.25, 15.15], [-6.43, 1.76, 15.86], [-4.72, -2.37, 16.13], [-7.61, 0.24, 16.56], [-5.87, 4.34, 16.84], [-4.09, -3.83, 17.55], [-3.58, -1.33, 17.76], [-6.88, 0.88, 18.48], [-5.14, 4.99, 18.75], [-2.95, -2.79, 19.18], [-6.32, 3.47, 19.46], [-4.51, -3.91, 20.16], [-4.01, -1.26, 20.38], [-7.29, 1.75, 21.08], [-5.57, 2.82, 21.36], [-8.47, 0.23, 21.78], [-1.63, -0.86, 22.06], [-4.94, -3.85, 22.78], [-4.45, -1.34, 23.07], [-7.73, 0.89, 23.7], [-0.92, -0.23, 23.98], [-3.83, -2.84, 24.4], [-2.08, -1.76, 24.7], [-5.28, 1.24, 25.34], [-4.86, -1.3, 25.83], [-8.07, 1.58, 26.31], [-6.44, 2.74, 26.58], [-9.34, 0.23, 27.0], [-2.35, -0.95, 27.37], [-5.45, 1.5, 27.9], [-6.95, 1.71, 40.57], [-1.83, -0.15, 39.98], [-5.3, -0.3, 39.7], [-8.6, -0.3, 39.7], [-4.45, 2.33, 39.61], [-4.34, -2.86, 39.61], [-6.96, -2.18, 38.49], [-6.95, 1.19, 37.22], [-5.32, -4.03, 37.21], [-3.47, 1.17, 37.21], [-4.41, -1.4, 37.2], [-4.37, 3.79, 37.2], [-1.84, -0.72, 35.99], [-6.96, -2.55, 34.75], [-5.24, 2.64, 34.75], [-3.54, -2.55, 34.75], [-9.51, 0.04, 34.75], [-4.39, 0.04, 34.75], [-6.95, 0.77, 33.5], [-1.81, -1.14, 32.32], [-5.24, -1.06, 32.27], [-8.65, -1.05, 32.21], [-4.37, 1.56, 32.32], [-4.38, -3.64, 32.28], [-6.94, -2.99, 31.17], [-6.86, 0.45, 29.71], [-5.26, -4.89, 29.91], [-3.45, 0.31, 30.0], [-4.57, -2.12, 29.72], [-4.19, 3.02, 29.66]], "relaxed_positions_A": [[-7.44, -1.47, 7.43], [-5.14, -4.12, 7.78], [-8.68, -0.18, 8.33], [-6.31, -2.71, 8.61], [-4.76, 3.68, 9.09], [-2.76, 1.36, 9.5], [-7.5, -1.19, 10.0], [-5.56, -3.47, 10.54], [-3.85, 2.86, 10.92], [-1.61, 0.26, 11.3], [-5.05, 4.31, 11.66], [-3.2, 1.36, 12.26], [-7.86, -1.33, 12.57], [-0.9, 0.89, 13.25], [-9.41, -0.19, 13.53], [-7.2, -2.78, 13.96], [-5.47, -1.71, 14.23], [-3.63, 1.3, 14.94], [-8.27, -1.25, 15.15], [-6.44, -3.44, 15.86], [-4.7, 2.83, 16.13], [-2.49, 0.24, 16.56], [-5.88, -0.85, 16.84], [-4.07, 1.37, 17.55], [-8.69, -1.33, 17.76], [-1.76, 0.88, 18.48], [-5.15, -0.21, 18.75], [-2.93, 2.4, 19.18], [-6.34, -1.72, 19.46], [-4.5, 1.28, 20.16], [-4.0, 3.93, 20.38], [-2.18, 1.75, 21.08], [-5.58, -2.38, 21.36], [-3.36, 0.23, 21.78], [-6.75, -0.86, 22.06], [-4.92, 1.36, 22.74], [-4.43, 3.85, 23.02], [-2.61, 0.87, 23.7], [-6.02, -0.21, 24.0], [-3.78, 2.38, 24.39], [-7.19, -1.71, 24.72], [-5.35, -3.96, 25.33], [-4.83, 3.88, 25.72], [-2.96, 1.7, 26.31], [-6.51, -2.33, 26.66], [-4.0, 0.18, 27.04], [-7.57, -0.85, 27.52], [-5.35, -3.46, 27.85], [-2.32, -1.47, 7.43], [-5.13, 1.07, 7.78], [-3.56, -0.18, 8.33], [-6.3, 2.48, 8.61], [-4.77, -1.52, 9.09], [-7.87, 1.36, 9.5], [-2.38, -1.19, 10.0], [-5.55, 1.72, 10.54], [-3.86, -2.34, 10.92], [-6.73, 0.26, 11.3], [-5.06, -0.89, 11.66], [-8.32, 1.36, 12.26], [-2.74, -1.33, 12.57], [-6.02, 0.89, 13.25], [-4.29, -0.19, 13.53], [-7.19, 2.41, 13.96], [-5.46, 3.48, 14.23], [-8.75, 1.3, 14.94], [-3.15, -1.25, 15.15], [-6.43, 1.76, 15.86], [-4.72, -2.37, 16.13], [-7.61, 0.24, 16.56], [-5.87, 4.34, 16.84], [-4.09, -3.83, 17.55], [-3.58, -1.33, 17.76], [-6.88, 0.88, 18.48], [-5.14, 4.99, 18.75], [-2.95, -2.79, 19.18], [-6.32, 3.47, 19.46], [-4.51, -3.91, 20.16], [-4.01, -1.26, 20.38], [-7.29, 1.75, 21.08], [-5.57, 2.82, 21.36], [-8.47, 0.23, 21.78], [-1.63, -0.86, 22.06], [-4.94, -3.84, 22.76], [-4.45, -1.34, 23.04], [-7.74, 0.87, 23.69], [-0.92, -0.24, 24.0], [-3.82, -2.83, 24.41], [-2.06, -1.8, 24.63], [-5.28, 1.25, 25.31], [-4.85, -1.29, 25.79], [-8.08, 1.61, 26.3], [-6.42, 2.72, 26.56], [-9.36, 0.23, 26.99], [-2.27, -0.89, 27.26], [-5.48, 1.5, 27.88], [-7.02, 1.71, 40.61], [-1.9, -0.16, 40.02], [-5.37, -0.31, 39.75], [-8.67, -0.3, 39.74], [-4.52, 2.32, 39.65], [-4.41, -2.87, 39.65], [-7.02, -2.19, 38.53], [-7.01, 1.18, 37.27], [-5.39, -4.03, 37.25], [-3.54, 1.16, 37.25], [-4.48, -1.41, 37.24], [-4.44, 3.79, 37.24], [-1.9, -0.73, 36.04], [-7.02, -2.56, 34.79], [-5.31, 2.63, 34.79], [-3.61, -2.56, 34.79], [-9.57, 0.04, 34.79], [-4.46, 0.04, 34.79], [-7.02, 0.82, 33.51], [-1.88, -1.13, 32.26], [-5.33, -1.07, 32.34], [-8.68, -1.06, 32.31], [-4.43, 1.54, 32.35], [-4.48, -3.67, 32.3], [-7.01, -2.98, 31.17], [-6.91, 0.47, 29.74], [-5.45, -4.86, 29.82], [-3.48, 0.37, 29.92], [-4.59, -2.1, 29.82], [-4.28, 3.08, 29.78]], "largest_force_eV_per_A": 0.057}, "notes_on_the_results": {"warnings": ["HfZrO₄'s bare levels, and so the dipole, are those of its partly filled plane, and may be far from a real surface's. So may the line-up, where the crystals hardly bond."]}, "run_times": ["structure search with the learned potential PET-MAD and D3 (126 atoms): 269 s on 16 vCPUs (AMD EPYC).", "r²SCAN+rVV10 potentials and edges of a bulk crystal in our DFT code (12 atoms): 6 s on 16 vCPUs (AMD EPYC).", "HSE06 band edges of a bulk crystal in our DFT code (12 atoms): 9 s on 16 vCPUs (AMD EPYC).", "r²SCAN+rVV10 relaxation of a slab in our DFT code, 7 runs (30 to 126 atoms): 27 to 897 s each on 16 vCPUs (AMD EPYC, Intel Xeon).", "r²SCAN+rVV10 single point of a slab in our DFT code, 3 runs (126 atoms): 476 to 525 s each on 60 vCPUs (Intel Xeon).", "r²SCAN+rVV10 single point of a slab in our DFT code, 4 runs (30 to 96 atoms): 61 to 351 s each on 16 vCPUs (AMD EPYC, Intel Xeon)."]}